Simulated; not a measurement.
{"property": "energy of slip along a plane", "host": "ZnO", "host_structure": "wurtzite", "slip": "slip by 1/3[1 -1 0 0] on (0 0 0 1), in the glide set", "condition": "+3% of normal strain", "series": ["The slip by 1/3[1 -1 0 0] on (0 0 0 1), in the glide set in wurtzite ZnO, by normal strain"], "definition": "It's the generalised stacking-fault energy: the excess over the perfect crystal, for each unit of area, as the crystal above a plane slips on that below. Its highest value is the unstable fault energy, and isn't a dislocation's Peierls barrier. On the straight path the atoms and the cell relax only along the normal. No atom relaxes along the vector, and the plane keeps its smallest cell, so a lower route may exist. Where the plane has unlike gaps between its layers of atoms, the curve is for one of them, which the structure shows. The strain lies along the normal, with the plane's lattice held. Every functional's energy is at r²SCAN's constant normal stress, and counts the work done against that, which is most of the strain's effect, so their agreement on it says little.", "method": "r²SCAN, with plane waves and PAW, in a leaning periodic cell of 16 atoms with no vacuum, and one slip plane in its 21 Å. The learned potential PET-MAD mapped 77 shifts, up to 0.7 Å to either side of the straight path, in the unstrained neutral crystal. It found no route over 4% lower, and r²SCAN's top fell by under 2% when it was shaken and freed sideways. The plane waves faded out smoothly about a cutoff of 540 eV, with Gaussian smearing of 0.05 eV, and energies are taken to zero width. It was relaxed on 8×8×1 k-points, and its energy is on 14×14×1. The DFT code's search for lower electronic states ran on each final structure, and included magnetic ones. HSE06, PBEsol and LDA repeated the highest points and the end as single points on r²SCAN's structures, at 510, 510 and 510 eV. The structures were scaled by 0.999 for PBEsol and 0.986 for LDA, which brings the pure host to that functional's own volume. HSE06 took the coarser mesh, and its energies add r²SCAN's change from that to the finer one. There is no spin–orbit coupling, and no vibration or temperature. Neighbours are listed out to 2.40 Å, or to 1.22 times the nearest one's distance if that is more.", "known_errors": "The energy of slip hasn't been checked against measurements. Cells half as long again moved six curves' tops by 0.3% on average. A search on a wider grid, with about four times the points, found no lower unbroken path for any of 20 curves drawn at random. The effect of strain or of carriers hasn't been checked against measurements.", "geometry_r2SCAN": {"vector_in_the_printed_cells_ang": [0.0, 1.868, 0.0], "its_length_ang": 1.868, "gap_between_the_atomic_planes_ang": 0.683}, "straight_path": {"highest_energy_mJ_per_m2": {"r2SCAN": 862, "HSE06": 871, "PBEsol": 804, "LDA": 909}, "agreement": "The methods agree on the sign. They span 105, or 12% of their mean size.", "its_share_of_the_vector": 0.5, "steepest_slope_r2SCAN_GPa": 15.12, "curve_r2SCAN": {"share_of_the_vector": [0.1, 0.2, 0.3, 0.4, 0.5, 0.6, 0.7, 0.8, 0.9, 1.0], "energy_mJ_per_m2": [156, 432, 665, 810, 862, 823, 691, 470, 205, 55.0], "restoring_stress_GPa": [13.79, 14.4, 10.27, 5.24, 0.34, -4.56, -9.58, -13.75, -13.33, 0.0], "expansion_along_the_normal_ang": [0.04, 0.1, 0.16, 0.2, 0.22, 0.2, 0.17, 0.11, 0.05, 0.02], "gap_on_the_mesh_eV": [1.51, 1.4, 1.3, 1.23, 1.2, 1.22, 1.27, 1.36, 1.45, 1.49], "shortest_distance_across_the_plane_ang": ["O–Zn 1.92", "O–Zn 1.88", "O–Zn 1.86", "O–Zn 1.85", "O–Zn 1.85", "O–Zn 1.85", "O–Zn 1.86", "O–Zn 1.88", "O–Zn 1.92", "O–Zn 1.99"]}, "at_the_highest_point_r2SCAN": {"on_the_coarser_mesh_mJ_per_m2": 862, "nearest_inequivalent_atoms": [{"element": "O", "height_ang": -3.12, "neighbours_ang": "1 Zn at 1.986, 3 Zn at 1.995", "bader_charge_e": -1.28}, {"element": "Zn", "height_ang": -2.42, "neighbours_ang": "1 O at 1.973, 3 O at 1.995", "bader_charge_e": 1.3}, {"element": "O", "height_ang": -0.45, "neighbours_ang": "2 Zn at 1.849, 1 Zn at 1.973", "bader_charge_e": -1.26}, {"element": "Zn", "height_ang": 0.45, "neighbours_ang": "2 O at 1.849, 1 O at 1.985", "bader_charge_e": 1.25}, {"element": "O", "height_ang": 2.43, "neighbours_ang": "1 Zn at 1.985, 3 Zn at 1.996", "bader_charge_e": -1.28}, {"element": "Zn", "height_ang": 3.14, "neighbours_ang": "1 O at 1.986, 3 O at 1.996", "bader_charge_e": 1.28}], "cell_ang": [[3.236, 0.0, 0.0], [1.618, 2.802, 0.0], [0.0, 0.934, 21.688]], "atoms_ang": ["Zn 1.618 0.934 0.245", "O 1.618 0.934 2.231", "Zn 3.236 1.868 2.934", "O 3.236 1.868 4.920", "Zn 1.618 0.934 5.623", "O 1.618 0.934 7.609", "Zn 3.236 1.868 8.309", "O 3.236 1.868 10.281", "Zn 1.618 1.868 11.176", "O 1.618 1.868 13.161", "Zn 3.236 2.802 13.865", "O 3.236 2.802 15.852", "Zn 1.618 1.868 16.554", "O 1.618 1.868 18.541", "Zn 3.236 2.802 19.244", "O 3.236 2.802 21.230"]}}, "energy_at_the_straight_path's_end_mJ_per_m2": {"r2SCAN": 55.0, "HSE06": 64.5, "PBEsol": 43.3, "LDA": 43.4}, "perfect_crystal_r2SCAN": {"space_group": "P6_3mc (186)", "unstrained_cell_to_which_the_indices_refer": {"a_ang": 3.236, "b_ang": 3.236, "c_ang": 5.212, "alpha": 90.0, "beta": 90.0, "gamma": 120.0}, "bulk_modulus_at_fixed_shape_and_sites_GPa": 150, "unstrained_gap_eV": 1.26, "stress_xx_yy_zz_GPa_tension_positive": [3.0, 3.0, 6.6], "atoms": [{"element": "Zn", "neighbours_ang": "3 O at 1.989, 1 O at 2.001", "bader_charge_e": 1.29}, {"element": "O", "neighbours_ang": "3 Zn at 1.989, 1 Zn at 2.001", "bader_charge_e": -1.29}]}, "run_times": ["r²SCAN relaxation of the perfect crystal, in the DFT code (4 atoms): 13 s on 8 vCPUs (AMD EPYC).", "a search of paths of slip on the learned potential PET-MAD (8 atoms): 18 s on 16 vCPUs (Intel Xeon).", "r²SCAN single points of the perfect crystal, in the DFT code (16 atoms): 56 s on 8 vCPUs (Intel Xeon).", "r²SCAN relaxations and single points along a slip, in the DFT code, 2 runs (16 atoms): 65 to 245 s each on 16 vCPUs (AMD EPYC, Intel Xeon 6975P-C).", "HSE06 single points on r²SCAN's structures, in the DFT code (16 atoms): 272 s on 16 vCPUs (Intel Xeon 6975P-C).", "PBEsol search for the perfect crystal's volume, in the DFT code (4 atoms): 4 s on 8 vCPUs (AMD EPYC).", "PBEsol single points on r²SCAN's structures, in the DFT code (16 atoms): 49 s on 16 vCPUs (Intel Xeon 6975P-C).", "LDA search for the perfect crystal's volume, in the DFT code (4 atoms): 6 s on 8 vCPUs (AMD EPYC).", "LDA single points on r²SCAN's structures, in the DFT code (16 atoms): 47 s on 16 vCPUs (Intel Xeon 6975P-C)."]}